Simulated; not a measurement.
{"formula": "BaHfIr", "space_group": "P4/nmm", "property": "plasma frequency and Fermi velocity", "method": {"name": "r²SCAN", "program": "The DFT code and BoltzTraP2 26.3.1", "known_error": "In our tests on 28 metals, its plasma frequencies missed the measured ones by 13% in the median and were mostly too high, most of all in the magnets Fe and FeSn, at 1.7 and 2.6 times the measured."}, "notes": ["BoltzTraP2 interpolated the bands from 660 irreducible k-points. The sums over the Fermi surface are at 300 K, without spin–orbit coupling. The plasma frequency is Drude's, unscreened. All electrons are taken to have one mean free path λ, which isn't calculated. Correlations that make electrons heavier are left out."], "caution": "The crystal's structure or ground state is in some doubt; see the notes after the results.", "values": {"plasma_frequency_eV": 2.49, "rms_fermi_velocity_1e5_m_per_s": 3.19, "resistivity_times_mean_free_path_1e-16_ohm_m2": 26.5, "lowest_plasma_frequency_eV": 1.37, "highest_plasma_frequency_eV": 2.9, "resistivity_times_mean_free_path_along_best_axis_1e-16_ohm_m2": 19.5, "resistivity_times_mean_free_path_along_worst_axis_1e-16_ohm_m2": 92.9}, "structure": {"origin_choice": 2, "cell": {"a": 4.506, "c": 9.587}, "sites": [["Ba", "2c", 0.25, 0.25, 0.3134], ["Hf", "2a", 0.75, 0.25, 0], ["Ir", "2c", 0.25, 0.25, 0.8548]], "relaxed_in": "r²SCAN", "starting_structure": "a guess, made by putting other elements into a known structure and scaling its cell"}, "ground_state": {"method": "r²SCAN", "program": "dft", "energy_above_hull_meV_per_atom": 99, "magnetic_order": "none"}, "notes_on_the_results": {"notes": ["The plasma frequency is 2.90 eV in the ab plane and 1.37 along c, with a root mean square of 2.49. On their own k-mesh, these sums have 0.76 states per eV and atom at the Fermi level.", "The resistivity times λ is 19.5 × 10⁻¹⁶ Ω m² in the ab plane and 92.9 along c, with a harmonic mean of 26.5.", "The remaining notes are on the crystal's structure and ground state.", "The crystal's relaxation moved far from the starting structure.", "Spin–orbit coupling takes the ground state's density of states at the Fermi level from 0.76 to 0.99 per eV per atom. So large a change may come from a sharp peak, and is then unreliable."]}, "run_times": {"this_property": ["r²SCAN single point with band energies, 2 runs (6 atoms, 216 k-points): 17 s (bands at 50 k-points) and 22 s (bands at 126 k-points) on 4 vCPUs (AMD EPYC).", "r²SCAN single point with band energies, 5 runs (6 atoms, 216 k-points): from 11 s (bands at 264 k-points) to 16 s (bands at 320 k-points) on 16 vCPUs (AMD EPYC), summing to 64 s.", "BoltzTraP2, band interpolation and Boltzmann transport, 4 runs (6 atoms, 5 bands): from 2 s (50 irreducible k-points) to 4 s (660 irreducible k-points) on 4 vCPUs (AMD EPYC), summing to 12 s.", "Together these used 20 vCPU-minutes."]}}